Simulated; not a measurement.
{"material": "Amm2 BaTiO₃(010) on Pnma LaRhO₃(001)", "family": "junctions of semiconductors and insulators", "design": {"substrate": "LaRhO3", "film": "BaTiO3 Amm2", "fit": 1}, "method": "One abrupt interface between two stoichiometric slabs in vacuum, at 0 K, with the film strained to the substrate. Indices are on the axes of each space group's standard setting. Each crystal was relaxed beforehand in r²SCAN+rVV10 in VASP. The learned potential PET-MAD ranked its faces and endings, and with D3 chose the arrangement, and but for magnetic metals and some other magnets set the film's thinning and inner displacements and each slab's far face, which DFT holds as they are. r²SCAN+rVV10 in our DFT code (PAW, 480 eV, dipole correction) relaxed up to 6 Å on each side of the interface, and the same atoms of each slab alone, for up to three pairs of endings. The values are those of the pair with the highest work of separation less the cost of its two cuts, which is the potential's less what the bare slabs gain in DFT. Band edges are those of the unstrained bulk crystals in HSE06, plus any spin–orbit shift from r²SCAN in VASP, lined up by the atoms' potentials in each slab's middle, and followed to the interface along any field there.", "check_against_measurements": {"summary": "The valence offsets were compared with published measurements on 103 pairs, whatever face was measured, and the conduction offsets on 40, many of them derived from measured gaps. They were 0.91 and 0.93 eV off (root mean square). Half of the valence offsets were within 0.38 eV, but 19 missed by over 1 eV, and the worst by 3.9 eV. Sorted afterwards, those with a face that is said to be made neutral by a partly filled plane, or with a warning of a field, did no better than predicting no change, and those with a gap of over 6 eV were about 1.2 eV off. The work and the dipole are unchecked. About a fifth of the library was added after this comparison: most of its magnets, ordered alloys and semimetals, every crystal of over 24 atoms, and those with Pr, Nd or a noble gas.", "properties": {"valence offset": {"bar": "missed, with a mean error in a change of 0.92 eV, against a bar of 0.35 and 1.76 for predicting no change", "least_change_taken_as_resolved": "0.95 eV"}, "conduction offset": {"bar": "missed, with a mean error in a change of 0.70 eV, against a bar of 0.35 and 1.42 for predicting no change", "least_change_taken_as_resolved": "0.95 eV"}}}, "warnings": ["Nothing tests how far the two crystals would react in time, or whether this interface could be grown. Other faces, endings or oxygen contents can give very different values."], "caution": "Some of these results are doubtful; see the notes after them.", "substrate": {"formula": "LaRhO3", "space_group": "Pnma", "lattice_lengths_A": [5.721, 7.881, 5.514], "face": "(001)", "cells_in_the_ending": 1, "outer_planes_before_relaxing": "O₂, O at 0.5 Å, La₂Rh₂ at 1.1 Å, O at 1.6 Å", "on_the_relaxed_bare_face": "each element's outermost atom lies at a depth of 0.0 Å for O, 0.8 Å for La and 1.0 Å for Rh", "hse06_gap_eV": 2.15, "r2scan_rvv10_gap_without_spin_orbit_coupling_eV": 0.87, "spin_orbit_coupling_included": true, "bare_ionisation_energy_eV": 5.57, "bare_electron_affinity_eV": 3.43}, "film": {"formula": "BaTiO3", "space_group": "Amm2", "lattice_lengths_A": [3.972, 5.668, 5.683], "face": "(010)", "cells_in_the_ending": 1, "outer_planes_before_relaxing": "O, BaTiO at 1.4 Å, O₂ at 2.8 Å (the cut goes through a plane of O₂, and leaves it partly filled, with O)", "on_the_relaxed_bare_face": "each element's outermost atom lies at a depth of 0.0 Å for O, 1.1 Å for Ba and 1.2 Å for Ti", "note": "The lattice lengths are the unstrained crystal's, and the bare levels the strained film's.", "hse06_gap_eV": 3.52, "r2scan_rvv10_gap_without_spin_orbit_coupling_eV": 2.44, "spin_orbit_coupling_included": true, "bare_ionisation_energy_eV": 7.03, "bare_electron_affinity_eV": 3.52}, "fit": "2 cells of BaTiO₃(010) on 1 of LaRhO₃(001), with [001] along [100], in 45.1 Å² and 150 atoms; the film is strained by +0.7% and −0.8% in the plane and +0.6% along its normal", "values": {"valence_offset_eV": -1.62, "conduction_offset_eV": -0.25, "work_of_separation_J_per_m2": 3.0, "shortest_distance_across_A": 2.04, "interface_dipole_eV": -0.16, "alignment": "staggered (type II), with the lower conduction edge in BaTiO₃ and the higher valence edge in LaRhO₃"}, "standard_errors": {}, "definitions": {"valence_offset_eV": "The film's valence edge less the substrate's.", "conduction_offset_eV": "The film's conduction edge less the substrate's.", "work_of_separation_J_per_m2": "The energy to part the interface into two relaxed slabs, with the film still strained.", "shortest_distance_across_A": "The shortest distance between an atom of the substrate and one of the film.", "interface_dipole_eV": "How far joining raises the film's levels against the substrate's, from where a common vacuum level puts them."}, "search": ["the learned potential PET-MAD, with D3's dispersion, relaxed 32 placings, and has a work of separation of 2.98 J/m² for this one", "LaRhO₃ ends, before relaxing and in one cell of its face, in O₂, O at 0.5 Å, La₂Rh₂ at 1.1 Å, O at 1.6 Å", "BaTiO₃ ends, before relaxing and in one cell of its face, in O, BaTiO at 1.4 Å, O₂ at 2.8 Å (the cut goes through a plane of O₂, and leaves it partly filled, with O)"], "other_endings": [], "bonding": "shortest distance across 2.04 Å (O–Rh, the film's atom first); contacts within 1.17 times their covalent radii and 0.7 Å of both atoms' shortest: O–Rh 4.4 per nm² at 2.04 Å, Ti–O 4.4 per nm² at 2.07 Å, Ba–O 4.4 per nm² at 2.54–3.26 Å, O–La 8.9 per nm² at 2.62–2.79 Å", "structure": {"cell_A": [[5.721, 0.0, 0.0], [0.0, 7.881, 0.0], [0.0, 0.0, 56.0]], "symbols": "O O O La Rh Rh La O O O O O O La Rh Rh La O O O O O O La Rh Rh La O O O O O O La Rh Rh La O O O O O O La Rh Rh La O O O O O O La Rh Rh La O O O O O O La Rh Rh La O O O O O O La Rh Rh La O O O O Ba Ti O O O Ba Ti O O O Ba Ti O O O Ba Ti O O O Ba Ti O O O Ba Ti O O O Ba Ti O O O Ba Ti O O O Ba Ti O O O Ba Ti O O O Ba Ti O O O Ba Ti O O O Ba Ti O O O Ba Ti O O", "substrate_atoms": 80, "positions_from_the_learned_potential_A": [[0.98, 4.11, 7.38], [0.98, 7.74, 7.37], [2.73, 1.98, 7.89], [5.54, 5.93, 8.18], [2.68, 0.03, 8.39], [2.68, 3.93, 8.39], [0.28, 1.98, 8.19], [3.07, 5.92, 8.59], [4.54, 3.58, 9.35], [4.55, 0.38, 9.34], [1.72, 3.55, 10.08], [1.75, 0.35, 10.11], [0.17, 5.91, 10.47], [3.26, 1.97, 10.94], [5.71, 0.0, 11.02], [5.71, 3.94, 11.02], [2.56, 5.91, 11.07], [5.59, 1.97, 11.59], [4.0, 4.34, 12.11], [4.01, 7.48, 12.12], [1.15, 4.33, 12.71], [1.15, 7.49, 12.71], [2.73, 1.97, 13.25], [5.37, 5.91, 13.71], [2.86, 0.0, 13.79], [2.86, 3.94, 13.79], [0.35, 1.97, 13.87], [2.99, 5.91, 14.33], [4.57, 3.55, 14.87], [4.57, 0.39, 14.87], [1.71, 3.55, 15.47], [1.71, 0.39, 15.47], [0.13, 5.91, 16.01], [3.21, 1.97, 16.47], [0.0, 0.0, 16.55], [0.0, 3.94, 16.55], [2.51, 5.91, 16.63], [5.59, 1.97, 17.08], [4.01, 4.33, 17.63], [4.01, 7.49, 17.63], [1.15, 4.33, 18.23], [1.15, 7.49, 18.23], [2.73, 1.97, 18.77], [5.37, 5.91, 19.22], [2.86, 0.0, 19.3], [2.86, 3.94, 19.3], [0.35, 1.97, 19.39], [2.99, 5.91, 19.84], [4.57, 3.55, 20.38], [4.57, 0.39, 20.38], [1.71, 3.55, 20.98], [1.71, 0.39, 20.98], [0.13, 5.91, 21.52], [3.21, 1.97, 21.98], [0.0, 0.0, 22.06], [0.0, 3.94, 22.06], [2.51, 5.91, 22.14], [5.59, 1.97, 22.6], [4.01, 4.33, 23.14], [4.01, 7.49, 23.14], [1.13, 4.33, 23.74], [1.13, 7.49, 23.74], [2.69, 1.97, 24.27], [5.39, 5.91, 24.75], [2.85, 0.0, 24.81], [2.85, 3.94, 24.81], [0.3, 1.97, 24.93], [3.0, 5.91, 25.36], [4.55, 3.61, 25.92], [4.56, 0.33, 25.91], [1.71, 3.54, 26.46], [1.72, 0.4, 26.47], [0.31, 5.91, 27.09], [3.1, 1.98, 27.62], [0.02, 0.0, 27.55], [0.02, 3.94, 27.55], [2.69, 5.92, 27.67], [5.44, 1.97, 27.9], [4.08, 4.15, 28.81], [4.09, 7.68, 28.81], [1.34, 7.88, 48.63], [5.63, 5.91, 47.57], [2.55, 7.88, 47.38], [2.95, 5.9, 47.47], [1.42, 7.87, 45.97], [4.36, 7.87, 46.07], [2.78, 5.92, 44.57], [5.53, 0.03, 44.64], [5.71, 5.88, 44.63], [4.3, 7.86, 43.21], [1.44, 7.86, 43.16], [5.62, 5.93, 41.76], [2.68, 0.06, 41.76], [2.85, 5.88, 41.76], [1.44, 7.86, 40.36], [4.3, 7.86, 40.31], [2.76, 5.93, 38.91], [5.54, 0.06, 38.91], [5.71, 5.88, 38.91], [4.3, 7.86, 37.51], [1.44, 7.86, 37.46], [5.62, 5.93, 36.06], [2.68, 0.06, 36.06], [2.85, 5.88, 36.06], [1.43, 7.87, 34.67], [4.3, 7.87, 34.59], [2.76, 5.92, 33.22], [5.56, 0.03, 33.21], [5.71, 5.9, 33.18], [4.31, 0.03, 31.79], [1.46, 0.04, 31.79], [5.6, 5.92, 30.37], [2.72, 7.86, 30.37], [2.83, 5.92, 30.45], [1.4, 7.76, 29.06], [1.34, 3.93, 48.63], [5.63, 1.97, 47.57], [2.55, 3.94, 47.38], [2.95, 1.96, 47.47], [1.42, 3.93, 45.97], [4.36, 3.93, 46.07], [2.78, 1.98, 44.57], [5.53, 3.97, 44.64], [5.71, 1.94, 44.63], [4.3, 3.92, 43.21], [1.44, 3.92, 43.16], [5.62, 1.99, 41.76], [2.68, 4.0, 41.76], [2.85, 1.94, 41.76], [1.44, 3.92, 40.36], [4.3, 3.92, 40.31], [2.76, 1.99, 38.91], [5.54, 4.0, 38.91], [5.71, 1.94, 38.91], [4.3, 3.92, 37.51], [1.44, 3.92, 37.46], [5.62, 1.99, 36.06], [2.68, 4.0, 36.06], [2.85, 1.94, 36.06], [1.43, 3.94, 34.67], [4.3, 3.94, 34.58], [2.77, 1.98, 33.22], [5.56, 3.96, 33.21], [5.71, 1.96, 33.24], [4.3, 3.92, 31.79], [1.46, 3.9, 31.79], [5.68, 1.98, 30.41], [2.72, 3.97, 30.37], [2.88, 1.98, 30.22], [1.4, 4.07, 29.06]], "relaxed_positions_A": [[0.98, 4.11, 7.38], [0.98, 7.74, 7.37], [2.73, 1.98, 7.89], [5.54, 5.93, 8.18], [2.68, 0.03, 8.39], [2.68, 3.93, 8.39], [0.28, 1.98, 8.19], [3.07, 5.92, 8.59], [4.54, 3.58, 9.35], [4.55, 0.38, 9.34], [1.72, 3.55, 10.08], [1.75, 0.35, 10.11], [0.17, 5.91, 10.47], [3.26, 1.97, 10.94], [5.71, 0.0, 11.02], [5.71, 3.94, 11.02], [2.56, 5.91, 11.07], [5.59, 1.97, 11.59], [4.0, 4.34, 12.11], [4.01, 7.48, 12.12], [1.15, 4.33, 12.71], [1.15, 7.49, 12.71], [2.73, 1.97, 13.25], [5.37, 5.91, 13.71], [2.86, 0.0, 13.79], [2.86, 3.94, 13.79], [0.35, 1.97, 13.87], [2.99, 5.91, 14.33], [4.57, 3.55, 14.87], [4.57, 0.39, 14.87], [1.71, 3.55, 15.47], [1.71, 0.39, 15.47], [0.13, 5.91, 16.01], [3.21, 1.97, 16.47], [0.0, 0.0, 16.55], [0.0, 3.94, 16.55], [2.51, 5.91, 16.63], [5.59, 1.97, 17.08], [4.01, 4.33, 17.63], [4.01, 7.49, 17.63], [1.15, 4.33, 18.23], [1.15, 7.49, 18.23], [2.73, 1.97, 18.77], [5.37, 5.91, 19.22], [2.86, 0.0, 19.3], [2.86, 3.94, 19.3], [0.35, 1.97, 19.39], [2.99, 5.91, 19.84], [4.57, 3.55, 20.38], [4.57, 0.39, 20.38], [1.71, 3.55, 20.98], [1.71, 0.39, 20.98], [0.13, 5.91, 21.52], [3.21, 1.97, 21.98], [0.0, 0.0, 22.06], [0.0, 3.94, 22.06], [2.51, 5.91, 22.14], [5.59, 1.97, 22.6], [4.01, 4.33, 23.14], [4.01, 7.49, 23.14], [1.13, 4.33, 23.74], [1.13, 7.49, 23.74], [2.69, 1.97, 24.28], [5.4, 5.91, 24.76], [2.85, -0.0, 24.8], [2.85, 3.95, 24.8], [0.29, 1.97, 24.93], [2.99, 5.91, 25.35], [4.54, 3.62, 25.91], [4.54, 0.32, 25.91], [1.71, 3.56, 26.45], [1.71, 0.39, 26.45], [0.28, 5.91, 27.11], [3.1, 1.97, 27.6], [0.02, 0.0, 27.55], [0.02, 3.94, 27.55], [2.69, 5.91, 27.66], [5.46, 1.97, 27.85], [4.09, 4.14, 28.81], [4.09, 7.69, 28.81], [1.35, 7.87, 48.61], [5.64, 5.91, 47.55], [2.56, 7.88, 47.37], [2.97, 5.9, 47.45], [1.44, 7.87, 45.95], [4.38, 7.87, 46.06], [2.79, 5.92, 44.56], [5.55, 0.03, 44.62], [5.72, 5.88, 44.61], [4.32, 7.86, 43.2], [1.46, 7.86, 43.14], [5.64, 5.93, 41.74], [2.69, 0.06, 41.74], [2.87, 5.88, 41.74], [1.46, 7.86, 40.34], [4.32, 7.86, 40.29], [2.77, 5.93, 38.89], [5.55, 0.06, 38.89], [5.73, 5.88, 38.89], [4.32, 7.86, 37.49], [1.46, 7.86, 37.44], [5.64, 5.93, 36.04], [2.69, 0.06, 36.04], [2.87, 5.88, 36.04], [1.44, 7.87, 34.66], [4.31, 7.87, 34.58], [2.77, 5.92, 33.2], [5.57, 0.03, 33.19], [5.71, 5.9, 33.17], [4.3, 0.03, 31.78], [1.45, 0.04, 31.78], [5.61, 5.92, 30.35], [2.73, 7.86, 30.36], [2.83, 5.91, 30.45], [1.4, 7.76, 29.05], [1.35, 3.93, 48.61], [5.64, 1.97, 47.55], [2.56, 3.94, 47.37], [2.97, 1.96, 47.45], [1.44, 3.93, 45.95], [4.38, 3.93, 46.06], [2.79, 1.98, 44.56], [5.55, 3.97, 44.62], [5.72, 1.94, 44.61], [4.32, 3.92, 43.2], [1.46, 3.92, 43.14], [5.64, 1.99, 41.74], [2.69, 4.0, 41.74], [2.87, 1.94, 41.74], [1.46, 3.92, 40.34], [4.32, 3.92, 40.29], [2.77, 1.99, 38.89], [5.55, 4.0, 38.89], [5.73, 1.94, 38.89], [4.32, 3.92, 37.49], [1.46, 3.92, 37.44], [5.64, 1.99, 36.04], [2.69, 4.0, 36.04], [2.87, 1.94, 36.04], [1.44, 3.94, 34.66], [4.31, 3.94, 34.58], [2.78, 1.98, 33.2], [5.57, 3.96, 33.19], [5.71, 1.96, 33.23], [4.3, 3.91, 31.78], [1.45, 3.9, 31.78], [5.68, 1.98, 30.39], [2.73, 3.97, 30.36], [2.87, 1.97, 30.21], [1.4, 4.06, 29.05]], "largest_force_eV_per_A": 0.008}, "notes_on_the_results": {"warnings": ["In the slab of BaTiO₃, the elements' potentials have shifted from the bulk's by amounts that differ by 0.25 eV, and their mean places its edges.", "BaTiO₃'s bare levels, and so the dipole, are those of its partly filled plane, and may be far from a real surface's. So may the line-up, where the crystals hardly bond."]}, "run_times": ["structure search with the learned potential PET-MAD and D3 (150 atoms): 428 s on 16 vCPUs (AMD EPYC).", "r²SCAN+rVV10 potentials and edges of a bulk crystal in our DFT code, 2 runs (5 to 20 atoms): 6 to 17 s each on 16 vCPUs (AMD EPYC, Intel Xeon).", "HSE06 band edges of a bulk crystal in our DFT code (20 atoms): 7 s on 60 vCPUs (AMD EPYC).", "HSE06 band edges of a bulk crystal in our DFT code (5 atoms): 19 s on 16 vCPUs (Intel Xeon).", "r²SCAN+rVV10 relaxation of a slab in our DFT code, 3 runs (70 to 150 atoms): 73 to 681 s each on 16 vCPUs (AMD EPYC).", "r²SCAN+rVV10 single point of a slab in our DFT code, 3 runs (70 to 150 atoms): 66 to 266 s each on 16 vCPUs (AMD EPYC, Intel Xeon)."]}